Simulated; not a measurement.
{"step": "SiIOH* → SiOH* + I*", "face": "tetragonal MoSi₂(112)", "method": "r²SCAN+rVV10 single points in two plane-wave PAW programs, our DFT code and VASP 6.6.1 (at 600 eV, mostly on its GW or hard potentials, with real-space projectors and from a rough start in RPBE), on a saddle and the minima on its two sides, as rev-vdW-DF2 made them from a learned potential's path. They share the slab of 84 atoms, the k-mesh and the smearing. Both values are without spin, so that they can be compared. rev-vdW-DF2 found no moment at the saddle, though r²SCAN may have a lower, magnetic state. The minima needn't be the lowest states of the reactants and products, and a star marks what is adsorbed. This tests the programs, and says nothing of the functional's own error.", "bonded": {"before": "Si to 1 Mo and 1 Si", "top": "Si to 1 Mo and 2 Si; I to 1 Si", "after": "Si to 1 Mo and 2 Si; I to 1 Si"}, "top_above_the_minimum_before_it_eV": {"our DFT code": 0.098, "VASP": 0.1, "difference": "0.002 eV, of values near zero"}, "top_above_the_minimum_after_it_eV": {"our DFT code": 0.514, "VASP": 0.526, "difference": "0.012 eV, 2.3% of their mean size"}, "run_times": ["r²SCAN+rVV10 single point on a slab in our DFT code, with a search for lower electronic states, 3 runs (88 atoms): 147 to 314 s each on 16 vCPUs (AMD EPYC)."]}